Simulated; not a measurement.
{"formula": "Rb2LiRhF6", "space_group": "R-3m", "property": "orbital make-up of the electronic states", "method": {"name": "r²SCAN, with Löwdin's projections of the states", "program": "our DFT code", "known_error": "In our tests on 61 crystals, our DFT code and VASP agreed within 0.05 eV on a centre and 1 point on a share nine times in ten, but another choice of orbitals often changes a share by 10 to 60% of itself, and typically moves a centre by 0.1 eV, or by 0.3 for an early metal's d and 0.7 for a metal's p."}, "notes": ["Our DFT code projects the states on free atoms' orbitals, made orthogonal by Löwdin's method, and our own script averages over energy, so counts and shares are approximate.", "A shell's centre is the mean energy of the middle 80% of its filled states, over all its element's atoms, and its marks are the means around their 10% and 90% points. Its count includes its share of the bonds, so a formally empty shell has one too.", "What a shell has below the lowest energy that is counted, as in the 2s bands of N, O and F, is left out, so its count can be short.", "Energies are from the valence-band top, and states are counted down to −12 eV, or −17 for Rb 4p. A shell may have gaps between its marks, so its centre is a mean and needn't be a level. Weight in a distant band can pull a mark far out, and the centre too.", "The shares of the highest filled and the lowest empty state are means over any states that are degenerate with them. Those within 0.3 eV can differ, since a flatter band nearby can outweigh that state.", "The rest of the states lies in shells that aren't named, such as most elements' outer s, or in no orbital, as between the atoms. Most metals' empty p shells aren't projected on, so their neighbours' counts and shares take in part of that weight.", "These states are calculated without spin–orbit coupling, which would split Rb 4p.", "The remaining notes are on the crystal's structure and ground state.", "In our tests on compounds of Rh, Ir, Pd, Pt or Au with oxygen or a halogen, the gap in r²SCAN was typically 30 to 50% narrower than HSE06's, which may itself be too wide."], "values": {"filled_shells": {"Rb 4p": {"electrons_per_atom": 6.0, "centre_eV": -9.07, "lower_mark_eV": -9.3, "upper_mark_eV": -8.5}, "Rh 4d": {"electrons_per_atom": 7.1, "centre_eV": -1.89, "lower_mark_eV": -5.8, "upper_mark_eV": 0.0}, "F 2p": {"electrons_per_atom": 5.7, "centre_eV": -3.98, "lower_mark_eV": -5.6, "upper_mark_eV": -2.6}}, "shares_within_0.3_eV_of_the_valence_band_top_percent": {"Rh 4d": 73, "F 2p": 26, "the rest": 1}, "shares_within_0.3_eV_of_the_conduction_band_bottom_percent": {"Rh 4d": 67, "F 2p": 28, "the rest": 5}, "shares_of_the_highest_filled_state_percent": {"Rh 4d": 72, "F 2p": 27, "the rest": 1}, "shares_of_the_lowest_empty_state_percent": {"Rh 4d": 67, "F 2p": 26, "the rest": 6}}, "structure": {"cell": {"a": 5.874, "c": 28.83}, "sites": [["Rb", "6c", 0, 0, 0.1273], ["Rb", "6c", 0, 0, 0.2856], ["Li", "6c", 0, 0, 0.4053], ["Rh", "3a", 0, 0, 0], ["Rh", "3b", 0, 0, 0.5], ["F", "18h", 0.1517, 0.8483, 0.457], ["F", "18h", 0.1618, 0.8382, 0.039]], "relaxed_in": "r²SCAN", "starting_structure": "a guess, made by putting other elements into another crystal's structure, and relaxing or resizing it with learned potentials"}, "ground_state": {"method": "r²SCAN", "program": "our DFT code", "energy_above_hull_meV_per_atom": 0, "magnetic_order": "none"}, "notes_on_the_results": {"notes": ["The highest energy at which Rb 4p holds most of the states is −8.87 eV, and the next band begins 2.70 eV above that."]}, "run_times": {"this_property": ["Our DFT code, r²SCAN single point with density of states (20 atoms, 5×5×5 k-mesh, 11×11×11 k-mesh for the density of states): 16 s on 16 vCPUs (AMD EPYC)."]}}